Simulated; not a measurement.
{"formula": "Ca3Sb2", "space_group": "Pnma", "property": "Bader charges", "method": {"name": "r²SCAN+rVV10, with Bader's analysis of the density", "program": "our DFT code", "known_error": "In our tests on over 100 crystals, our DFT code's and VASP's mean charges of an element differed by 0.01 e in the median, and by about 0.3 e at most, in perchlorates, where our DFT code's match a calculation with all the electrons."}, "notes": ["A Bader charge is not an oxidation state: in a salt it's usually smaller, and in an alloy it also counts how the atoms share the space.", "Our own script averages the atoms' charges, and gives any maximum of the density on a bond between two like atoms of a non-metal or metalloid to those atoms.", "The values leave out spin–orbit coupling.", "The remaining notes are on the crystal's structure and ground state.", "Without spin–orbit coupling, a narrow gap in r²SCAN+rVV10 of a compound of Sb, Te, Hg or Tl can be too wide as well as too narrow.", "With spin–orbit coupling a gap in r²SCAN+rVV10 is usually too narrow, so it needn't be nearer the real one than the gap without."], "values": {"mean_charges_e": {"Ca": 1.39, "Sb": -2.09}, "mean_basin_volumes_Å3": {"Ca": 16.1, "Sb": 55.3}}, "structure": {"cell": {"a": 8.032, "b": 4.617, "c": 17.163}, "sites": [["Ca", "4c", 0.016, 0.25, 0.1078], ["Ca", "4c", 0.1412, 0.25, 0.7192], ["Ca", "4c", 0.3643, 0.25, 0.9371], ["Sb", "4c", 0.1516, 0.25, 0.3011], ["Sb", "4c", 0.2673, 0.25, 0.5458]], "relaxed_in": "r²SCAN+rVV10", "starting_structure": "a guess, made by putting other elements into another crystal's structure, and relaxing or resizing it with learned potentials"}, "ground_state": {"method": "r²SCAN+rVV10", "program": "our DFT code", "energy_above_hull_meV_per_atom": 3, "magnetic_order": "none"}, "run_times": {"this_property": ["Our DFT code, r²SCAN+rVV10 single point with Bader charges (20 atoms, 64 k-points): 24 s on 16 vCPUs (AMD EPYC)."]}}